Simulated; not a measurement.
{"formula": "Ba5Sb2O9(O2)", "space_group": "C2/c", "property": "effective masses", "method": {"name": "r²SCAN without spin–orbit coupling or phonons, as the bare bands' conductivity masses, averaged over each edge's carriers at 300 K", "program": "The DFT code and BoltzTraP2 26.3.1", "known_error": "We have no test on bands as narrow as its holes', whose masses depend strongly on the functional, and whose real carriers often hop as small polarons, while in our tests the electrons' masses of 12 semiconductors were 8% off HSE06's."}, "notes": ["A carrier's mass is the harmonic mean over directions.", "The distance to the next band is the least at one k-point, among the states within 0.1 eV of the edge.", "Values are capped at 50 mₑ. A heavier mass is only rough, and the interpolation's noise can make it far too light.", "The remaining notes are on the crystal's structure and ground state.", "The gap in r²SCAN is typically 20 to 30% too narrow, by our tests."], "values": {"electron_mass_mₑ": 0.9, "electron_masses_by_direction_mₑ": {"at 5° from c": 0.56, "along b": 0.93, "at 5° from the normal to the bc plane": 2.1}, "electron_density_of_states_mass_mₑ": 0.99, "effective_density_of_conduction_states_at_300_K_per_cm3": 2.5e+19, "conduction_bottom_at": "Γ", "distance_to_the_next_conduction_band_eV": 0.2, "hole_mass_mₑ": 5.3, "hole_masses_by_direction_mₑ": {"along b": 3.1, "along a": 4.2, "normal to the ab plane": "over 50"}, "hole_density_of_states_mass_mₑ": 6.1, "effective_density_of_valence_states_at_300_K_per_cm3": 3.8e+20, "valence_top_at": "Γ", "distance_to_the_next_valence_band_eV": 0.0}, "structure": {"cell": {"a": 6.087, "b": 10.504, "c": 18.36, "beta": 91.73}, "sites": [["Ba", "4e", 0, 0.1629, 0.25], ["Ba", "8f", -0.0004, 0.4998, 0.3645], ["Ba", "8f", 0.0083, 0.1641, 0.4775], ["Sb", "8f", 0.01, 0.1677, 0.6715], ["O", "4e", 0, 0.6871, 0.25], ["O", "8f", 0.0221, 0.0061, 0.6221], ["O", "8f", 0.1053, 0.4635, 0.5003], ["O", "8f", 0.2136, 0.2452, 0.891], ["O", "8f", 0.2158, 0.0984, 0.7559], ["O", "8f", 0.242, 0.2542, 0.3741]], "relaxed_in": "r²SCAN", "starting_structure": "a guess, made by putting other elements into another crystal's structure, and relaxing or resizing it with learned potentials"}, "ground_state": {"method": "r²SCAN", "program": "dft", "energy_above_hull_meV_per_atom": 0, "magnetic_order": "none"}, "notes_on_the_results": {"notes": ["Holes, whose edge lies at Γ: 3.06 mₑ along b, 4.25 along a and 3800 normal to the ab plane, with a harmonic mean of 5.33. Their density-of-states mass, with all bands and valleys, is 6.10 mₑ. Two bands meet at the edge, to within 5 meV."]}, "run_times": {"this_property": ["r²SCAN single point with band energies, 6 runs (36 atoms, 24 k-points): from 23 s (bands at 32 k-points) to 1.8 min (bands at 320 k-points) on 16 vCPUs (AMD EPYC), summing to 5.7 min.", "BoltzTraP2, band interpolation and Boltzmann transport (36 atoms, 5 bands, 339 irreducible k-points): 10 s on 4 vCPUs (AMD EPYC).", "Together these used 91 vCPU-minutes."]}}